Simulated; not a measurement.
{"formula": "RbNbI6", "space_group": "C2/c", "property": "orbital make-up of the electronic states", "method": {"name": "r²SCAN+rVV10, with Löwdin's projections of the states", "program": "our DFT code", "known_error": "In our tests on 61 crystals, our DFT code and VASP agreed within 0.05 eV on a centre and 1 point on a share nine times in ten, but another choice of orbitals often changes a share by 10 to 60% of itself, and typically moves a centre by 0.1 eV, or by 0.3 for an early metal's d and 0.7 for a metal's p."}, "notes": ["Our DFT code projects the states on free atoms' orbitals, made orthogonal by Löwdin's method, and our own script averages over energy, so counts and shares are approximate.", "A shell's centre is the mean energy of the middle 80% of its filled states, over all its element's atoms, and its marks are the means around their 10% and 90% points. Its count includes its share of the bonds, so a formally empty shell has one too.", "Energies are from the valence-band top, and states are counted down to −17 eV. A shell may have gaps between its marks, so its centre is a mean and needn't be a level. Weight in a distant band can pull a mark far out, and the centre too.", "The shares of the highest filled and the lowest empty state are means over any states that are degenerate with them. Those within 0.3 eV can differ, since a flatter band nearby can outweigh that state.", "The rest of the states lies in shells that aren't named, such as most elements' outer s, or in no orbital, as between the atoms. Most metals' empty p shells aren't projected on, so their neighbours' counts and shares take in part of that weight.", "These states are calculated without spin–orbit coupling, which would split I 5p and Rb 4p.", "The remaining notes are on the crystal's structure and ground state.", "With spin–orbit coupling a gap in r²SCAN+rVV10 is usually too narrow, so it needn't be nearer the real one than the gap without."], "caution": "The crystal's structure or ground state is in some doubt; see the notes after the results.", "values": {"filled_shells": {"Rb 4p": {"electrons_per_atom": 6.0, "centre_eV": -10.66, "lower_mark_eV": -10.7, "upper_mark_eV": -10.6}, "Nb 4d": {"electrons_per_atom": 3.9, "centre_eV": null, "lower_mark_eV": null, "upper_mark_eV": -1.5}, "I 5p": {"electrons_per_atom": 5.2, "centre_eV": -1.91, "lower_mark_eV": -3.6, "upper_mark_eV": -0.5}}, "shares_within_0.3_eV_of_the_valence_band_top_percent": {"I 5p": 97, "Nb 4d": 3, "the rest": 1}, "shares_within_0.3_eV_of_the_conduction_band_bottom_percent": {"Nb 4d": 69, "I 5p": 27, "the rest": 4}, "shares_of_the_highest_filled_state_percent": {"I 5p": 99, "the rest": 1}, "shares_of_the_lowest_empty_state_percent": {"Nb 4d": 77, "I 5p": 21, "the rest": 3}}, "structure": {"cell": {"a": 13.401, "b": 7.042, "c": 13.579, "beta": 101.6}, "sites": [["Rb", "4e", 0, 0.0725, 0.25], ["Nb", "4c", 0.25, 0.25, 0], ["I", "8f", 0.0714, 0.4086, 0.894], ["I", "8f", 0.1446, 0.074, 0.531], ["I", "8f", 0.2118, 0.405, 0.176]], "relaxed_in": "r²SCAN+rVV10", "starting_structure": "a guess, made by putting other elements into another crystal's structure, and relaxing or resizing it with learned potentials"}, "ground_state": {"method": "r²SCAN+rVV10", "program": "our DFT code", "energy_above_hull_meV_per_atom": 0, "magnetic_order": "none"}, "notes_on_the_results": {"notes": ["Part of Nb 4d lies far down, among the s bands, which pull its lower mark down to −7.1 eV, and can pull its centre too, which comes out at −3.00 eV, so neither is given as a value.", "The highest energy at which Rb 4p holds most of the states is −10.59 eV, and the next band begins 6.35 eV above that.", "The remaining notes are on the crystal's structure and ground state.", "At its size, the gap in r²SCAN+rVV10 is typically 20 to 40% too narrow, by our tests, and can be under half the real one."]}, "run_times": {"this_property": ["Our DFT code, r²SCAN+rVV10 single point with density of states (16 atoms, 75 k-points, 405-point k-mesh for the density of states): 5.7 min on 16 vCPUs (Intel Xeon)."]}}